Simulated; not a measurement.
{"formula": "NaCm(SeO4)2", "space_group": "P-1", "property": "magnetic ground state among collinear orders", "method": {"name": "r²SCAN", "program": "dft", "known_error": "On compounds of Ce, Yb and the actinides in our tests, it told rightly whether a magnet has a net moment or is an antiferromagnet in 29 of 41, and gave moments to 30 of 43 that have no magnetic order."}, "notes": ["The moments are spins alone, and a site's is that within a sphere whose radius is about 0.4 of its atom's shortest bond.", "The values with spin–orbit coupling rest on a further run, with no atom moved and the spins started along c. All the others leave it out.", "Nearly all the compounds of Cm from which the hull is built are copies of like elements' compounds, so a missing competing phase is likelier than usual.", "The gap in r²SCAN is typically 20 to 30% too narrow, by our tests.", "With spin–orbit coupling a gap in r²SCAN is usually too narrow, so it needn't be nearer the real one than the gap without."], "caution": "Some of these results are doubtful; see the notes after them.", "structure": {"cell": {"a": 6.58, "b": 7.08, "c": 7.319, "alpha": 80.62, "beta": 83.31, "gamma": 89.51}, "sites": [["Na", "2i", 0.0728, 0.1912, 0.221], ["Cm", "2i", 0.3546, 0.6937, 0.3025], ["Se", "2i", 0.134, 0.3133, 0.7164], ["Se", "2i", 0.4282, 0.7844, 0.789], ["O", "2i", 0.0071, 0.8547, 0.3407], ["O", "2i", 0.0342, 0.5156, 0.2641], ["O", "2i", 0.2562, 0.2415, 0.8966], ["O", "2i", 0.2748, 0.794, 0.9815], ["O", "2i", 0.2842, 0.7859, 0.6197], ["O", "2i", 0.3241, 0.3863, 0.5492], ["O", "2i", 0.4099, 0.0335, 0.2596], ["O", "2i", 0.4333, 0.4086, 0.1821]], "relaxed_in": "r²SCAN", "starting_structure": "a guess, made by putting other elements into another crystal's structure, with its cell estimated from like compounds, by learned potentials and a fit to DFT's volumes"}, "values": {"magnetic_order": "antiferromagnetic", "kind_of_order_is_decided_in_this_method": false, "net_moment_μB_per_formula_unit": 0.0, "site_moments_μB": {"Cm": [6.46, -6.46]}, "with_spin_orbit": {"sizes_of_spin_moments_μB": {"Cm": 6.28}}, "without_it_on_the_same_k_points": {"sizes_of_spin_moments_μB": {"Cm": 6.46}}, "list_of_orders": [{"order": "spins opposed in all of the Cm–Cm pairs at 4.26 Å, none at 5.67 Å, all at 5.72 Å and all at 5.83 Å", "energy_meV_per_magnetic_atom": -0.2}, {"order": "the ground state's order (spins opposed in all of the Cm–Cm pairs at 4.26 Å, all at 5.67 Å, all at 5.72 Å and all at 5.83 Å)", "energy_meV_per_magnetic_atom": -0.2}, {"order": "spins opposed in all of the Cm–Cm pairs at 4.26 Å, none at 5.67 Å, all at 5.72 Å and none at 5.83 Å", "energy_meV_per_magnetic_atom": -0.2}, {"order": "spins opposed in all of the Cm–Cm pairs at 4.26 Å, none at 5.67 Å, none at 5.72 Å and all at 5.83 Å", "energy_meV_per_magnetic_atom": -0.1}, {"order": "parallel spins", "energy_meV_per_magnetic_atom": 0}]}, "ground_state": {"method": "r²SCAN", "program": "dft", "energy_above_hull_meV_per_atom": 0}, "notes_on_the_results": {"notes": ["By their coarse meshes of k-points, the list's energies can be several meV off.", "The lowest orders that were compared lie within 1 meV per magnetic atom of each other, so in this method the crystal would order only below about 10 K, if at all, unless other pairs of spins couple more strongly.", "The magnetic order is undecided, since the lowest states are too close to rank with confidence. One of them has a net moment of 7.0 μB per formula unit, and the values are for another. Spins are opposed in all of the Cm–Cm pairs at 4.26 Å and in all at 5.67 Å. The spins form alternating (001) layers, 2.8 to 4.3 Å apart.", "This is the lowest state found from 16 collinear starts. The list's distances and energies, per Cm, are from rougher runs with fewer k-points, on the structure relaxed from parallel spins. With the full k-points, and relaxed only where that promised a gain, this state lies 0.2 meV per Cm below parallel spins. Relaxing this order promised next to no gain, so its structure is the one to which the parallel start relaxed. The gap depends on the order: in r²SCAN and on the same k-points, another state, with a net moment of 7.0 μB per formula unit, has a gap that is 0.15 eV narrower. The list leaves out further states, from −0.1 up."]}}